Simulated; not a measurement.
{"series": "Wet etching by F⁻, with 3 further water molecules: Si–OSiH₃, with OH or OSiH₃ on the centre", "what_changes": "the number of OSiH₃ groups on the centre", "about": "These values are gathered from the members' own records, and the series may have further members that aren't given here. A pair of members is compared in the methods that have both. The methods disagree on it if two put it in opposite orders, each by more than any stated margin, and it's otherwise too close to tell if one is within that margin. Signs are counted likewise. A percentage is null where the mean size is within the margin. Agreement between methods doesn't show that they're right.", "quantities": [{"quantity": "the free-energy barrier at 25 °C, in kJ/mol, as the largest rise from the separate reactants, their complex or an intermediate", "methods_and_checks": ["Each cluster is a free molecule, whose name gives the bond that breaks after a dash, or as atoms 1 and 2 of its SMILES, and one step's rate isn't a film's etch rate. The functionals' values are def2-TZVPD single points by PySCF 2.15.1, in SMD water unless another continuum is named, on B3LYP-D4's structures, which a learned potential proposed, and with B3LYP-D4's vibrations. Any CCSD(T) is Psi4 1.11's DLPNO, with MP2's correction to the basis limit and ωB97M-V's solvation. The separate reactants are the cluster alone, and the etchant with its waters, each at 1 mol/L but for water, which is pure. Every method's barrier is along the path whose top is the lowest found by ωB97M-V, though it may start from a minimum beside that path, and every method's highest free energy is on that same path, which needn't be the lowest by the other methods. These calculations missed their check against measurements. ωB97M-V's barriers are 13 kJ/mol (17%) off on average for molecules in water, and order 49 of 53 clearly different pairs rightly, but its differences are about as far off as the measured ones are large. Against films' etch rates it's 27 kJ/mol (30%) off for Si, Ge and their compounds, and 44 (54%) too low for metals' oxides. It orders only 24 of 35 clear pairs of films rightly, and wrongly makes nitride faster than silica in dilute HF, and Ge slower than Si in H₂O₂."], "members": [{"member": "Si(OH)₃–OSiH₃", "note": "Associative.", "ωB97M-V": 57.1, "PBE0-D3(BJ)": 58.0, "r²SCAN-D4": 48.9, "LC-ωPBE-D3(BJ)": 68.0, "CCSD(T)": 59.6, "ωB97M-V in C-PCM": 52.3}, {"member": "Si(OSiH₃)(OH)₂–OSiH₃", "note": "Associative.", "ωB97M-V": 66.3, "PBE0-D3(BJ)": 67.0, "r²SCAN-D4": 54.9, "LC-ωPBE-D3(BJ)": 78.0, "CCSD(T)": 72.0, "ωB97M-V in C-PCM": 56.3}, {"member": "Si(OSiH₃)₂(OH)–OSiH₃", "note": "Associative.", "ωB97M-V": 73.8, "PBE0-D3(BJ)": 77.0, "r²SCAN-D4": 64.8, "LC-ωPBE-D3(BJ)": 84.8, "CCSD(T)": 82.0, "ωB97M-V in C-PCM": 66.9}, {"member": "Si(OSiH₃)₃–OSiH₃", "note": "Associative.", "ωB97M-V": 79.2, "PBE0-D3(BJ)": 85.6, "r²SCAN-D4": 74.1, "LC-ωPBE-D3(BJ)": 89.7, "ωB97M-V in C-PCM": 79.2}], "agreement": {"margin": 4.0, "all methods": {"on_each_member's_sign": {"agree": 4, "disagree": 0}, "on_each_pair's_order": {"agree": 5, "disagree": 0, "too_close_to_tell": 1}}, "PBE0-D3(BJ) against ωB97M-V": {"on_each_member's_sign": {"agree": 4, "disagree": 0}, "on_each_pair's_order": {"agree": 6, "disagree": 0}, "mean_difference": 2.8, "mean_absolute_difference_as_percent_of_the_mean_size": 4.1, "mean_absolute_difference_in_changes_between_members_as_percent_of_their_mean_size": 26.3}, "r²SCAN-D4 against ωB97M-V": {"on_each_member's_sign": {"agree": 4, "disagree": 0}, "on_each_pair's_order": {"agree": 6, "disagree": 0}, "mean_difference": -8.43, "mean_absolute_difference_as_percent_of_the_mean_size": 12.2, "mean_absolute_difference_in_changes_between_members_as_percent_of_their_mean_size": 26.7}, "LC-ωPBE-D3(BJ) against ωB97M-V": {"on_each_member's_sign": {"agree": 4, "disagree": 0}, "on_each_pair's_order": {"agree": 6, "disagree": 0}, "mean_difference": 11.0, "mean_absolute_difference_as_percent_of_the_mean_size": 16.0, "mean_absolute_difference_in_changes_between_members_as_percent_of_their_mean_size": 5.0}, "ωB97M-V in C-PCM against ωB97M-V": {"on_each_member's_sign": {"agree": 4, "disagree": 0}, "on_each_pair's_order": {"agree": 5, "disagree": 0, "too_close_to_tell": 1}, "mean_difference": -5.42, "mean_absolute_difference_as_percent_of_the_mean_size": 7.9, "mean_absolute_difference_in_changes_between_members_as_percent_of_their_mean_size": 43.5}, "CCSD(T) against ωB97M-V": {"on_each_member's_sign": {"agree": 3, "disagree": 0}, "on_each_pair's_order": {"agree": 3, "disagree": 0}, "mean_difference": 5.47, "mean_absolute_difference_as_percent_of_the_mean_size": 8.3, "mean_absolute_difference_in_changes_between_members_as_percent_of_their_mean_size": 34.1}}}, {"quantity": "the path's highest free energy above the separate reactants at 25 °C, in kJ/mol", "methods_and_checks": ["Each cluster is a free molecule, whose name gives the bond that breaks after a dash, or as atoms 1 and 2 of its SMILES, and one step's rate isn't a film's etch rate. The functionals' values are def2-TZVPD single points by PySCF 2.15.1, in SMD water unless another continuum is named, on B3LYP-D4's structures, which a learned potential proposed, and with B3LYP-D4's vibrations. Any CCSD(T) is Psi4 1.11's DLPNO, with MP2's correction to the basis limit and ωB97M-V's solvation. The separate reactants are the cluster alone, and the etchant with its waters, each at 1 mol/L but for water, which is pure. Every method's barrier is along the path whose top is the lowest found by ωB97M-V, though it may start from a minimum beside that path, and every method's highest free energy is on that same path, which needn't be the lowest by the other methods. These calculations missed their check against measurements. ωB97M-V's barriers are 13 kJ/mol (17%) off on average for molecules in water, and order 49 of 53 clearly different pairs rightly, but its differences are about as far off as the measured ones are large. Against films' etch rates it's 27 kJ/mol (30%) off for Si, Ge and their compounds, and 44 (54%) too low for metals' oxides. It orders only 24 of 35 clear pairs of films rightly, and wrongly makes nitride faster than silica in dilute HF, and Ge slower than Si in H₂O₂."], "members": [{"member": "Si(OH)₃–OSiH₃", "ωB97M-V": 57.1, "PBE0-D3(BJ)": 58.0, "r²SCAN-D4": 47.3, "LC-ωPBE-D3(BJ)": 68.0, "CCSD(T)": 59.6, "ωB97M-V in C-PCM": 52.3}, {"member": "Si(OSiH₃)(OH)₂–OSiH₃", "ωB97M-V": 66.3, "PBE0-D3(BJ)": 67.0, "r²SCAN-D4": 54.9, "LC-ωPBE-D3(BJ)": 78.0, "CCSD(T)": 72.0, "ωB97M-V in C-PCM": 56.3}, {"member": "Si(OSiH₃)₂(OH)–OSiH₃", "ωB97M-V": 73.8, "PBE0-D3(BJ)": 77.0, "r²SCAN-D4": 64.8, "LC-ωPBE-D3(BJ)": 84.8, "CCSD(T)": 82.0, "ωB97M-V in C-PCM": 66.9}, {"member": "Si(OSiH₃)₃–OSiH₃", "ωB97M-V": 79.2, "PBE0-D3(BJ)": 85.6, "r²SCAN-D4": 74.1, "LC-ωPBE-D3(BJ)": 89.7, "ωB97M-V in C-PCM": 79.2}], "agreement": {"margin": 4.0, "all methods": {"on_each_member's_sign": {"agree": 4, "disagree": 0}, "on_each_pair's_order": {"agree": 5, "disagree": 0, "too_close_to_tell": 1}}, "PBE0-D3(BJ) against ωB97M-V": {"on_each_member's_sign": {"agree": 4, "disagree": 0}, "on_each_pair's_order": {"agree": 6, "disagree": 0}, "mean_difference": 2.8, "mean_absolute_difference_as_percent_of_the_mean_size": 4.1, "mean_absolute_difference_in_changes_between_members_as_percent_of_their_mean_size": 26.3}, "r²SCAN-D4 against ωB97M-V": {"on_each_member's_sign": {"agree": 4, "disagree": 0}, "on_each_pair's_order": {"agree": 6, "disagree": 0}, "mean_difference": -8.83, "mean_absolute_difference_as_percent_of_the_mean_size": 12.8, "mean_absolute_difference_in_changes_between_members_as_percent_of_their_mean_size": 26.7}, "LC-ωPBE-D3(BJ) against ωB97M-V": {"on_each_member's_sign": {"agree": 4, "disagree": 0}, "on_each_pair's_order": {"agree": 6, "disagree": 0}, "mean_difference": 11.0, "mean_absolute_difference_as_percent_of_the_mean_size": 16.0, "mean_absolute_difference_in_changes_between_members_as_percent_of_their_mean_size": 5.0}, "ωB97M-V in C-PCM against ωB97M-V": {"on_each_member's_sign": {"agree": 4, "disagree": 0}, "on_each_pair's_order": {"agree": 5, "disagree": 0, "too_close_to_tell": 1}, "mean_difference": -5.42, "mean_absolute_difference_as_percent_of_the_mean_size": 7.9, "mean_absolute_difference_in_changes_between_members_as_percent_of_their_mean_size": 43.5}, "CCSD(T) against ωB97M-V": {"on_each_member's_sign": {"agree": 3, "disagree": 0}, "on_each_pair's_order": {"agree": 3, "disagree": 0}, "mean_difference": 5.47, "mean_absolute_difference_as_percent_of_the_mean_size": 8.3, "mean_absolute_difference_in_changes_between_members_as_percent_of_their_mean_size": 34.1}}}]}